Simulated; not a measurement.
{"material": "Fm-3m CaF₂(111) on P6₃/mmc WS₂(0001)", "family": "junctions of semiconductors and insulators", "design": {"substrate": "WS2", "film": "CaF2", "fit": 1}, "method": "One abrupt interface between two stoichiometric slabs in vacuum, at 0 K, with the film strained to the substrate. Indices are on the axes of each space group's standard setting. Each crystal was relaxed beforehand in r²SCAN+rVV10 in VASP. The learned potential PET-MAD ranked its faces and endings, and with D3 chose the arrangement, and but for magnetic metals and some other magnets set the film's thinning and inner displacements and each slab's far face, which DFT holds as they are. r²SCAN+rVV10 in our DFT code (PAW, 480 eV, dipole correction) relaxed up to 6 Å on each side of the interface, and the same atoms of each slab alone, for up to three pairs of endings. The values are those of the pair with the highest work of separation less the cost of its two cuts, which is the potential's less what the bare slabs gain in DFT. Band edges are those of the unstrained bulk crystals in HSE06, plus any spin–orbit shift from r²SCAN in VASP, lined up by the atoms' potentials in each slab's middle, and followed to the interface along any field there.", "check_against_measurements": {"summary": "The valence offsets were compared with published measurements on 103 pairs, whatever face was measured, and the conduction offsets on 40, many of them derived from measured gaps. They were 0.91 and 0.93 eV off (root mean square). Half of the valence offsets were within 0.38 eV, but 19 missed by over 1 eV, and the worst by 3.9 eV. Sorted afterwards, those with a face that is said to be made neutral by a partly filled plane, or with a warning of a field, did no better than predicting no change, and those with a gap of over 6 eV were about 1.2 eV off. The work and the dipole are unchecked. About a fifth of the library was added after this comparison: most of its magnets, ordered alloys and semimetals, every crystal of over 24 atoms, and those with Pr, Nd or a noble gas.", "properties": {"valence offset": {"bar": "missed, with a mean error in a change of 0.92 eV, against a bar of 0.35 and 1.76 for predicting no change", "least_change_taken_as_resolved": "0.95 eV"}, "conduction offset": {"bar": "missed, with a mean error in a change of 0.70 eV, against a bar of 0.35 and 1.42 for predicting no change", "least_change_taken_as_resolved": "0.95 eV"}}}, "known_limit": "Our DFT code often warns that a k-mesh, which is shifted off Γ, lacks the crystal's symmetry. For 107 bulk crystals with that warning, the HSE06 gaps were within 0.1 eV of VASP's. Its effect on the slabs is untested.", "warnings": ["Nothing tests how far the two crystals would react in time, or whether this interface could be grown. Other faces, endings or oxygen contents can give very different values."], "substrate": {"formula": "WS2", "space_group": "P6_3/mmc", "lattice_lengths_A": [3.167, 3.167, 12.419], "face": "(0001)", "cells_in_the_ending": 1, "outer_planes_before_relaxing": "S, W at 1.6 Å", "on_the_relaxed_bare_face": "each element's outermost atom lies at a depth of 0.0 Å for S and 1.6 Å for W", "hse06_gap_eV": 1.5, "r2scan_rvv10_gap_without_spin_orbit_coupling_eV": 1.11, "spin_orbit_coupling_included": true, "bare_ionisation_energy_eV": 5.46, "bare_electron_affinity_eV": 3.95}, "film": {"formula": "CaF2", "space_group": "Fm-3m", "lattice_lengths_A": [5.427, 5.427, 5.427], "face": "(111)", "cells_in_the_ending": 1, "outer_planes_before_relaxing": "F, Ca at 0.8 Å, F at 1.6 Å", "on_the_relaxed_bare_face": "each element's outermost atom lies at a depth of 0.0 Å for F and 0.9 Å for Ca", "note": "The lattice lengths are the unstrained crystal's, and the bare levels the strained film's.", "hse06_gap_eV": 9.49, "r2scan_rvv10_gap_without_spin_orbit_coupling_eV": 7.94, "spin_orbit_coupling_included": false, "bare_ionisation_energy_eV": 10.05, "bare_electron_affinity_eV": 0.55}, "fit": "3 cells of CaF₂(111) on 4 of WS₂(0001), with [11-2] along [11-20], in 34.8 Å² and 102 atoms; the film is strained by −4.7% and −4.7% in the plane and +5.3% along its normal", "values": {"valence_offset_eV": -4.46, "conduction_offset_eV": 3.53, "work_of_separation_J_per_m2": 0.25, "shortest_distance_across_A": 2.98, "interface_dipole_eV": 0.13, "alignment": "straddling (type I), with the lower conduction edge in WS₂ and the higher valence edge in WS₂"}, "standard_errors": {}, "definitions": {"valence_offset_eV": "The film's valence edge less the substrate's.", "conduction_offset_eV": "The film's conduction edge less the substrate's.", "work_of_separation_J_per_m2": "The energy to part the interface into two relaxed slabs, with the film still strained.", "shortest_distance_across_A": "The shortest distance between an atom of the substrate and one of the film.", "interface_dipole_eV": "How far joining raises the film's levels against the substrate's, from where a common vacuum level puts them."}, "search": ["the learned potential PET-MAD, with D3's dispersion, relaxed 32 placings, and has a work of separation of 0.28 J/m² for this one", "WS₂ ends, before relaxing and in one cell of its face, in S, W at 1.6 Å", "CaF₂ ends, before relaxing and in one cell of its face, in F, Ca at 0.8 Å, F at 1.6 Å"], "other_endings": [], "bonding": "shortest distance across 2.98 Å (F–S, the film's atom first); contacts within 1.17 times their covalent radii and 0.7 Å of both atoms' shortest: none", "structure": {"cell_A": [[6.335, 0.0, 0.0], [-3.167, 5.486, 0.0], [0.0, 0.0, 56.0]], "symbols": "S W S S W S S W S S W S S W S S W S S W S S W S S W S S W S S W S S W S S W S S W S S W S S W S F Ca F F Ca F F Ca F F Ca F F Ca F F Ca F F Ca F F Ca F F Ca F F Ca F F Ca F F Ca F F Ca F F Ca F F Ca F F Ca F F Ca F F Ca F", "substrate_atoms": 48, "positions_from_the_learned_potential_A": [[1.58, 0.91, 6.57], [-0.0, 1.83, 8.13], [1.58, 0.91, 9.69], [-0.0, 1.83, 12.75], [1.58, 0.91, 14.31], [-0.0, 1.83, 15.87], [1.58, 0.91, 18.96], [-0.0, 1.83, 20.52], [1.58, 0.91, 22.08], [0.01, 1.81, 25.14], [1.59, 0.9, 26.7], [0.01, 1.81, 28.27], [0.0, 3.66, 6.57], [-1.58, 4.57, 8.13], [0.0, 3.66, 9.69], [-1.58, 4.57, 12.75], [-0.0, 3.66, 14.31], [-1.58, 4.57, 15.87], [-0.0, 3.66, 18.96], [-1.58, 4.57, 20.52], [-0.0, 3.66, 22.08], [-1.57, 4.56, 25.14], [0.01, 3.64, 26.7], [-1.57, 4.55, 28.25], [4.75, 0.91, 6.57], [3.17, 1.83, 8.13], [4.75, 0.91, 9.69], [3.17, 1.83, 12.75], [4.75, 0.91, 14.31], [3.17, 1.83, 15.87], [4.75, 0.91, 18.96], [3.17, 1.83, 20.52], [4.75, 0.91, 22.08], [3.18, 1.81, 25.14], [4.76, 0.9, 26.71], [3.17, 1.82, 28.26], [3.17, 3.66, 6.57], [1.58, 4.57, 8.13], [3.17, 3.66, 9.69], [1.58, 4.57, 12.75], [3.17, 3.66, 14.31], [1.58, 4.57, 15.87], [3.17, 3.66, 18.96], [1.58, 4.57, 20.52], [3.17, 3.66, 22.08], [1.59, 4.56, 25.14], [3.17, 3.64, 26.7], [1.59, 4.57, 28.26], [0.23, 1.27, 49.43], [4.45, 1.26, 48.53], [2.34, 4.92, 47.65], [4.45, 1.26, 46.1], [2.33, 4.92, 45.24], [0.22, 1.26, 44.37], [2.34, 4.92, 42.79], [0.23, 1.27, 41.93], [4.45, 1.27, 41.07], [0.23, 1.27, 39.5], [4.45, 1.27, 38.63], [2.34, 4.93, 37.77], [4.45, 1.27, 36.18], [2.34, 4.94, 35.33], [0.24, 1.29, 34.43], [2.34, 4.94, 32.89], [0.23, 1.29, 32.04], [4.46, 1.28, 31.12], [3.4, 3.1, 49.43], [1.28, 3.09, 48.53], [2.34, 1.27, 47.65], [1.28, 3.09, 46.1], [2.33, 1.26, 45.24], [3.39, 3.09, 44.37], [2.34, 1.27, 42.79], [3.39, 3.1, 41.93], [1.28, 3.1, 41.07], [3.39, 3.1, 39.5], [1.28, 3.1, 38.63], [2.34, 1.27, 37.77], [1.29, 3.1, 36.18], [2.34, 1.28, 35.34], [3.4, 3.11, 34.45], [2.35, 1.28, 32.89], [3.4, 3.11, 32.05], [1.29, 3.11, 31.11], [0.23, 4.92, 49.43], [-1.88, 4.92, 48.53], [-0.83, 3.1, 47.65], [-1.89, 4.92, 46.1], [-0.84, 3.09, 45.24], [0.22, 4.92, 44.37], [-0.83, 3.1, 42.79], [0.23, 4.93, 41.93], [-1.89, 4.93, 41.07], [0.23, 4.92, 39.5], [-1.89, 4.93, 38.63], [-0.83, 3.1, 37.77], [-1.88, 4.93, 36.18], [-0.82, 3.11, 35.34], [0.23, 4.94, 34.45], [-0.83, 3.11, 32.89], [0.23, 4.94, 32.05], [-1.89, 4.95, 31.15]], "relaxed_positions_A": [[1.58, 0.91, 6.57], [-0.0, 1.83, 8.13], [1.58, 0.91, 9.69], [0.0, 1.83, 12.75], [1.58, 0.91, 14.31], [0.0, 1.83, 15.87], [1.58, 0.91, 18.96], [0.0, 1.83, 20.52], [1.58, 0.91, 22.08], [0.01, 1.82, 25.17], [1.59, 0.9, 26.73], [0.01, 1.81, 28.3], [0.0, 3.66, 6.57], [-1.58, 4.57, 8.13], [0.0, 3.66, 9.69], [-1.58, 4.57, 12.75], [0.0, 3.66, 14.31], [-1.58, 4.57, 15.87], [0.0, 3.66, 18.96], [-1.58, 4.57, 20.52], [0.0, 3.66, 22.08], [-1.57, 4.56, 25.17], [0.01, 3.64, 26.73], [-1.57, 4.56, 28.28], [4.75, 0.91, 6.57], [3.17, 1.83, 8.13], [4.75, 0.91, 9.69], [3.17, 1.83, 12.75], [4.75, 0.91, 14.31], [3.17, 1.83, 15.87], [4.75, 0.91, 18.96], [3.17, 1.83, 20.52], [4.75, 0.91, 22.08], [3.17, 1.82, 25.17], [4.76, 0.91, 26.73], [3.17, 1.82, 28.3], [3.17, 3.66, 6.57], [1.58, 4.57, 8.13], [3.17, 3.66, 9.69], [1.58, 4.57, 12.75], [3.17, 3.66, 14.31], [1.58, 4.57, 15.87], [3.17, 3.66, 18.96], [1.58, 4.57, 20.52], [3.17, 3.66, 22.08], [1.59, 4.56, 25.17], [3.17, 3.65, 26.73], [1.59, 4.57, 28.3], [0.23, 1.28, 49.42], [4.46, 1.28, 48.52], [2.35, 4.94, 47.64], [4.45, 1.27, 46.09], [2.34, 4.93, 45.23], [0.23, 1.28, 44.36], [2.34, 4.94, 42.78], [0.23, 1.28, 41.92], [4.45, 1.28, 41.06], [0.23, 1.28, 39.49], [4.45, 1.28, 38.63], [2.34, 4.94, 37.76], [4.46, 1.28, 36.2], [2.34, 4.94, 35.34], [0.23, 1.28, 34.48], [2.34, 4.93, 32.93], [0.23, 1.28, 32.06], [4.46, 1.27, 31.18], [3.4, 3.11, 49.42], [1.29, 3.11, 48.52], [2.35, 1.28, 47.64], [1.28, 3.1, 46.09], [2.34, 1.28, 45.23], [3.4, 3.1, 44.36], [2.34, 1.28, 42.78], [3.4, 3.11, 41.92], [1.29, 3.11, 41.06], [3.4, 3.11, 39.49], [1.29, 3.11, 38.63], [2.34, 1.28, 37.76], [1.29, 3.11, 36.2], [2.34, 1.28, 35.34], [3.4, 3.11, 34.48], [2.35, 1.28, 32.93], [3.4, 3.1, 32.06], [1.29, 3.1, 31.18], [0.23, 4.94, 49.42], [-1.88, 4.93, 48.52], [-0.82, 3.11, 47.64], [-1.88, 4.93, 46.09], [-0.83, 3.11, 45.23], [0.23, 4.93, 44.36], [-0.83, 3.11, 42.78], [0.23, 4.94, 41.92], [-1.88, 4.94, 41.06], [0.23, 4.94, 39.49], [-1.88, 4.94, 38.63], [-0.83, 3.11, 37.76], [-1.88, 4.94, 36.2], [-0.82, 3.11, 35.34], [0.23, 4.94, 34.48], [-0.82, 3.11, 32.93], [0.24, 4.94, 32.06], [-1.89, 4.94, 31.22]], "largest_force_eV_per_A": 0.063}, "notes_on_the_results": {"warnings": ["In the slab of CaF₂, the elements' potentials have shifted from the bulk's by amounts that differ by 0.38 eV, and their mean places its edges."]}, "run_times": ["structure search with the learned potential PET-MAD and D3 (102 atoms): 165 s on 16 vCPUs (AMD EPYC).", "r²SCAN+rVV10 potentials and edges of a bulk crystal in our DFT code, 2 runs (3 to 6 atoms): 7 to 9 s each on 16 vCPUs (AMD EPYC, Intel Xeon).", "HSE06 band edges of a bulk crystal in our DFT code, 2 runs (3 to 6 atoms): 5 to 10 s each on 16 vCPUs (AMD EPYC, Intel Xeon).", "r²SCAN+rVV10 relaxation of a slab in our DFT code, 3 runs (48 to 102 atoms): 84 to 405 s each on 16 vCPUs (AMD EPYC, Intel Xeon).", "r²SCAN+rVV10 single point of a slab in our DFT code, 3 runs (48 to 102 atoms): 20 to 101 s each on 16 vCPUs (AMD EPYC, Intel Xeon)."]}